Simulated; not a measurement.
{"series": "The 180° wall on (11-20), the armchair inversion boundary, in AlN, on its own relaxed lattice, with a defect at (0.333, 0.667, 0) and (−0.333, 0.333, 0) of the non-polar parent's cell, in a supercell of 240 sites", "what_changes": "the defect", "about": "These values are gathered from the members' own records, and the series may have further members that aren't given here. A pair of members is compared in the methods that have both. The methods disagree on it if two put it in opposite orders, each by more than any stated margin, and it's otherwise too close to tell if one is within that margin. Signs are counted likewise. A percentage is null where the mean size is within the margin. Agreement between methods doesn't show that they're right.", "quantities": [{"quantity": "the defect's binding energy to the wall, in eV", "methods_and_checks": ["Plane-wave PAW DFT at 0 K in the DFT code. The structures are r²SCAN+rVV10's, and the other methods are single points on those, scaled to their own lattices. No measured binding energy was found. In cells of 1.5 to 2.25 times the area, those of 54 cases in wurtzites changed on average by 7% of their mean size (one more took another form), three in PbTiO₃ by 27% and nine in HfO₂ by 23%."], "members": [{"member": "B in place of Al paired with O in place of N, with a charge of +1", "r²SCAN+rVV10": 0.451, "r²SCAN": 0.458, "PBEsol": 0.435, "LDA": 0.437, "HSE06": 0.469}, {"member": "Mg in place of Al paired with O in place of N, neutral", "r²SCAN+rVV10": 0.098, "r²SCAN": 0.092, "PBEsol": 0.104, "LDA": 0.11, "HSE06": 0.101}, {"member": "Mg in place of Al paired with a vacancy of N, with a charge of +2", "r²SCAN+rVV10": 0.321, "r²SCAN": 0.296, "PBEsol": 0.323, "LDA": 0.336, "HSE06": 0.296}, {"member": "Sc in place of Al paired with O in place of N, with a charge of +1", "r²SCAN+rVV10": 0.153, "r²SCAN": 0.143, "PBEsol": 0.166, "LDA": 0.175, "HSE06": 0.156}, {"member": "Sc in place of Al paired with a vacancy of N, with a charge of +1", "r²SCAN+rVV10": 0.294, "r²SCAN": 0.279, "PBEsol": 0.297, "LDA": 0.309, "HSE06": 0.287}, {"member": "Si in place of Al paired with C in place of N, neutral", "r²SCAN+rVV10": 0.036, "r²SCAN": 0.039, "PBEsol": 0.034, "LDA": 0.034, "HSE06": 0.036}, {"member": "Y in place of Al paired with O in place of N, with a charge of +1", "r²SCAN+rVV10": 0.115, "r²SCAN": 0.103, "PBEsol": 0.14, "LDA": 0.145, "HSE06": 0.124}, {"member": "a vacancy of Al paired with O in place of N, with a charge of −2", "r²SCAN+rVV10": 0.402, "r²SCAN": 0.381, "PBEsol": 0.414, "LDA": 0.43, "HSE06": 0.401}], "agreement": {"margin": 0.02, "all methods": {"on_each_member's_sign": {"agree": 8, "disagree": 0}, "on_each_pair's_order": {"agree": 25, "disagree": 0, "too_close_to_tell": 3}}, "r²SCAN against r²SCAN+rVV10": {"on_each_member's_sign": {"agree": 8, "disagree": 0}, "on_each_pair's_order": {"agree": 26, "disagree": 0, "too_close_to_tell": 2}, "mean_difference": -0.00988, "mean_absolute_difference_as_percent_of_the_mean_size": 5.3, "mean_absolute_difference_in_changes_between_members_as_percent_of_their_mean_size": 7.2}, "PBEsol against r²SCAN+rVV10": {"on_each_member's_sign": {"agree": 8, "disagree": 0}, "on_each_pair's_order": {"agree": 27, "disagree": 0, "too_close_to_tell": 1}, "mean_difference": 0.00537, "mean_absolute_difference_as_percent_of_the_mean_size": 4.2, "mean_absolute_difference_in_changes_between_members_as_percent_of_their_mean_size": 7.6}, "LDA against r²SCAN+rVV10": {"on_each_member's_sign": {"agree": 8, "disagree": 0}, "on_each_pair's_order": {"agree": 26, "disagree": 0, "too_close_to_tell": 2}, "mean_difference": 0.0132, "mean_absolute_difference_as_percent_of_the_mean_size": 7.4, "mean_absolute_difference_in_changes_between_members_as_percent_of_their_mean_size": 9.4}, "HSE06 against r²SCAN+rVV10": {"on_each_member's_sign": {"agree": 8, "disagree": 0}, "on_each_pair's_order": {"agree": 26, "disagree": 0, "too_close_to_tell": 2}, "mean_difference": 0.0, "mean_absolute_difference_as_percent_of_the_mean_size": 3.5, "mean_absolute_difference_in_changes_between_members_as_percent_of_their_mean_size": 7.6}}}, {"quantity": "the highest climb to pass the defect, in the harder direction, less the clean wall's barrier, in eV", "methods_and_checks": ["Plane-wave PAW DFT at 0 K in the DFT code. The structures are r²SCAN+rVV10's, and the other methods are single points on those, scaled to their own lattices. These barriers are for a periodic cell, and none has been checked against a measurement. In AlN eight defects' effects on one changed by 100% of their mean size, on average, in a cell of twice the area. The wall was held flat, so that all the rows of atoms in one plane reverse together. A wall that moves row by row meets lower barriers."], "members": [{"member": "B in place of Al paired with O in place of N, with a charge of +1", "r²SCAN+rVV10": 0.812, "r²SCAN": 0.782, "PBEsol": 0.899, "LDA": 0.955, "HSE06": 0.888}, {"member": "Mg in place of Al paired with O in place of N, neutral", "r²SCAN+rVV10": 0.115, "r²SCAN": 0.116, "PBEsol": 0.124, "LDA": 0.117, "HSE06": 0.125}, {"member": "Mg in place of Al paired with a vacancy of N, with a charge of +2", "r²SCAN+rVV10": 0.536, "r²SCAN": 0.525, "PBEsol": 0.509, "LDA": 0.53, "HSE06": 0.531}, {"member": "Sc in place of Al paired with O in place of N, with a charge of +1", "r²SCAN+rVV10": 0.195, "r²SCAN": 0.184, "PBEsol": 0.204, "LDA": 0.215, "HSE06": 0.194}, {"member": "Sc in place of Al paired with a vacancy of N, with a charge of +1", "r²SCAN+rVV10": 0.336, "r²SCAN": 0.32, "PBEsol": 0.335, "LDA": 0.349, "HSE06": 0.326}, {"member": "Si in place of Al paired with C in place of N, neutral", "r²SCAN+rVV10": 0.408, "r²SCAN": 0.411, "PBEsol": 0.41, "LDA": 0.415, "HSE06": 0.45}, {"member": "Y in place of Al paired with O in place of N, with a charge of +1", "r²SCAN+rVV10": 0.16, "r²SCAN": 0.145, "PBEsol": 0.185, "LDA": 0.193, "HSE06": 0.165}, {"member": "a vacancy of Al paired with O in place of N, with a charge of −2", "r²SCAN+rVV10": 0.488, "r²SCAN": 0.465, "PBEsol": 0.494, "LDA": 0.515, "HSE06": 0.483}], "agreement": {"margin": 0.02, "all methods": {"on_each_member's_sign": {"agree": 8, "disagree": 0}, "on_each_pair's_order": {"agree": 26, "disagree": 0, "too_close_to_tell": 2}}, "r²SCAN against r²SCAN+rVV10": {"on_each_member's_sign": {"agree": 8, "disagree": 0}, "on_each_pair's_order": {"agree": 28, "disagree": 0}, "mean_difference": -0.0128, "mean_absolute_difference_as_percent_of_the_mean_size": 3.6, "mean_absolute_difference_in_changes_between_members_as_percent_of_their_mean_size": 4.8}, "PBEsol against r²SCAN+rVV10": {"on_each_member's_sign": {"agree": 8, "disagree": 0}, "on_each_pair's_order": {"agree": 26, "disagree": 0, "too_close_to_tell": 2}, "mean_difference": 0.0137, "mean_absolute_difference_as_percent_of_the_mean_size": 5.4, "mean_absolute_difference_in_changes_between_members_as_percent_of_their_mean_size": 12.3}, "LDA against r²SCAN+rVV10": {"on_each_member's_sign": {"agree": 8, "disagree": 0}, "on_each_pair's_order": {"agree": 27, "disagree": 0, "too_close_to_tell": 1}, "mean_difference": 0.0299, "mean_absolute_difference_as_percent_of_the_mean_size": 8.2, "mean_absolute_difference_in_changes_between_members_as_percent_of_their_mean_size": 16.4}, "HSE06 against r²SCAN+rVV10": {"on_each_member's_sign": {"agree": 8, "disagree": 0}, "on_each_pair's_order": {"agree": 28, "disagree": 0}, "mean_difference": 0.014, "mean_absolute_difference_as_percent_of_the_mean_size": 5.0, "mean_absolute_difference_in_changes_between_members_as_percent_of_their_mean_size": 11.5}}}]}